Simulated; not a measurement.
{"property": "how strain changes a point defect's energies", "host": "germanium", "formula": "Ge", "defect": "C on a site of Ge paired with an interstitial H", "symbol": "C_Ge–H_i", "method": "Plane-wave PAW DFT, in a supercell of 256 sites with one k-point away from Γ, Gaussian smearing of 0.01 eV and no symmetry, at 0 K and without vibrations, dispersion or spin–orbit coupling. Each charge starts from its own lowest site, structure and spin, which a search of many sites, rebonded shapes and random moves had found in r²SCAN and HSE06, without strain and with an older build. HSE06 relaxed the atoms to 0.005 eV/Å without strain, and to 0.01 at each strain of the series. DD-r²SCAN and r²SCAN each moved the atoms again, without strain. Each method has its own lattice and elastic constants, and its cutoff's middle is 510 eV in HSE06, 570 eV in DD-r²SCAN and 570 eV in r²SCAN. DD-r²SCAN is a dielectric-dependent global hybrid on r²SCAN, whose 5.8% of exact exchange is the inverse of r²SCAN's optical permittivity. Each relaxed cell was searched for lower electronic states, with an open shell's net spin held. A strained one starts from the unstrained structure and magnetic order, so another form may come lower under strain. Dipoles come from the stress less the perfect supercell's, averaged over the defect's own symmetry. Charged formation energies have Kumagai and Oba's correction, with r²SCAN's static permittivity and its slope in the strain. Their dipoles take the band edge's own slope, in place of the program's estimated offset.", "known_error": "Against measurements, and as a share of their mean size, HSE06 missed the volumes of 12 dopants in Si, Ge, GaAs and diamond by 20% on average, the pressure shifts of 16 levels in Si, Ge, GaAs and InP by 19%, and the traceless dipoles of 6 defects in Si and diamond by 26%, with every clear sign right. Most of those levels' shifts are largely the band's own. No other host was checked, and so no oxide or nitride.", "definitions": "Strain and stress are positive in tension. The conventional cell's a lies along x and its b in the plane of x and y, and tensors are listed as xx, yy, zz, yz, xz and xy. The elastic dipole is minus the formation energy's slope in the strain, with the atoms' chemical potentials fixed. The relaxation volume is that energy's slope in the pressure, where 1 Å³ is 6.24 meV/GPa. It's the crystal's change of volume at a fixed number of sites. An atom's listed neighbours are only its nearest, and may leave out bonds that are over about a tenth longer. A charged defect's values depend on where its electrons go, and have the Fermi level tied to the valence band's top unless they name the conduction band. Where a strain splits either edge, dipoles and slopes take its mean, while the series takes the highest valence state and the lowest conduction one. Germanium's gap and conduction edge are taken at L, as in the real crystal, though a method can put Γ lower. Under biaxial strain the crystal is a film on the named plane with a free face, and under uniaxial stress a bar along the named direction with free sides, both by linear elasticity. Slopes are for the printed orientation under each equivalent plane or direction. The series takes at each sign the one that lowers the energy most, as if the defect could turn. Each charge is oriented and turned by itself, so the difference of two charges' printed slopes needn't be a level's.", "notes": ["In this host relaxation volumes, and the slopes that follow from them, depend on the supercell's size. In r²SCAN a larger supercell changed 9 of 13 tested states' relaxation volumes in this host by 12 to 36%."], "host_crystal": {"space_group": "Fd-3m", "a_b_c_Å": {"HSE06": [5.686, 5.686, 5.686], "DD-r²SCAN": [5.667, 5.667, 5.667], "r²SCAN": [5.676, 5.676, 5.676]}, "volume_per_atom_Å3": {"HSE06": 22.98, "DD-r²SCAN": 22.75, "r²SCAN": 22.86}, "bulk_modulus_GPa": {"HSE06": 72, "DD-r²SCAN": 74, "r²SCAN": 72}, "elastic_constants_in_HSE06_GPa": {"C11": 128, "C12": 44, "C44": 68}, "band_gap_eV": {"HSE06": 0.74, "DD-r²SCAN": 0.67, "r²SCAN": 0.43}, "gap_under_pressure_meV_per_GPa": {"HSE06": 51.2, "DD-r²SCAN": 48.4, "r²SCAN": 46.5}, "dipole_to_add_per_unit_charge_for_the_conduction_band_in_HSE06_eV": [3.7, 3.7, 3.7, 0.0, 0.0, 0.0]}, "states": [{"charge": 0, "net_spin_μB": 1, "structure_in_HSE06": {"point_group_within_0.04_Å": "3m", "in_words": "One H has 1 C at 1.11 Å, and lies 0.63 Å from a site of Ge, which in the perfect crystal has 4 neighbours at a mean 2.46 Å. One C has 1 H at 1.11 Å and 3 Ge at 2.05 Å, and lies 0.48 Å from a site of Ge, which in the perfect crystal has 4 neighbours at a mean 2.46 Å. The host's other largest moves are Ge by 0.36 Å, Ge by 0.32 Å, Ge by 0.32 Å and Ge by 0.32 Å. The largest moments, in μB, are 0.45 on Ge.", "nearest_atoms_Å": ["H -0.32 -0.32 -0.32", "C 0.32 0.32 0.32", "Ge 1.38 1.38 -1.08", "Ge 1.38 -1.08 1.38", "Ge -1.08 1.38 1.38", "Ge -1.59 -1.59 -1.59"]}, "Bader_charges_and_volumes_in_HSE06": "H +0.02 e and 4.9 Å³; C -1.07 e and 14.8 Å³", "elastic_dipole_eV": {"HSE06": [-4.8, -4.8, -4.8, 5.2, 5.2, 5.2], "DD-r²SCAN": [-4.6, -4.6, -4.6, 5.1, 5.1, 5.1], "r²SCAN": [-4.5, -4.5, -4.5, 5.0, 5.0, 5.0]}, "relaxation_volume_Å3": {"HSE06": -10.6, "DD-r²SCAN": -10.1, "r²SCAN": -10.1}, "slopes_of_the_formation_energy": {"meV_per_%_of_biaxial_strain": {"(0 0 1), (0 1 0), (1 0 0)": {"HSE06": 62, "DD-r²SCAN": 61, "r²SCAN": 59}}, "meV_per_%_of_strain_under_uniaxial_stress": {"[1 1 0], [0 1 1], [1 0 1]": {"HSE06": -22, "DD-r²SCAN": -22, "r²SCAN": -22}, "[1 -1 0], [1 0 -1], [0 1 -1]": {"HSE06": 83, "DD-r²SCAN": 82, "r²SCAN": 79}}}}, {"charge": -1, "net_spin_μB": 0, "structure_in_HSE06": {"point_group_within_0.04_Å": "3m", "in_words": "One C has 1 H at 1.10 Å and 3 Ge at 2.05 Å, and lies 1.04 Å from a site of Ge, which in the perfect crystal has 4 neighbours at a mean 2.46 Å. One H lies between the sites, with 1 C at 1.10 Å. The host's other largest moves are Ge by 0.30 Å.", "nearest_atoms_Å": ["C 0.32 0.32 0.32", "H -0.32 -0.32 -0.32", "Ge 2.09 -0.41 -0.41", "Ge -0.41 2.09 -0.41", "Ge -0.41 -0.41 2.09", "Ge 2.16 2.16 2.16"]}, "Bader_charges_and_volumes_in_HSE06": "C -1.02 e and 13.6 Å³; H -0.01 e and 3.9 Å³", "elastic_dipole_eV": {"HSE06": [-7.1, -7.1, -7.1, 5.1, 5.1, 5.1], "DD-r²SCAN": [-6.8, -6.8, -6.8, 5.1, 5.1, 5.1], "r²SCAN": [-6.6, -6.6, -6.6, 5.0, 5.0, 5.0]}, "relaxation_volume_Å3": {"HSE06": -15.8, "DD-r²SCAN": -14.7, "r²SCAN": -14.8}, "relaxation_volume_with_the_Fermi_level_at_the_conduction_band_Å3": {"HSE06": -24.0, "DD-r²SCAN": -22.5, "r²SCAN": -22.3}, "slopes_of_the_formation_energy": {"meV_per_%_of_biaxial_strain": {"(0 0 1), (0 1 0), (1 0 0)": {"HSE06": 93, "DD-r²SCAN": 88, "r²SCAN": 86}}, "meV_per_%_of_strain_under_uniaxial_stress": {"[1 1 0], [0 1 1], [1 0 1]": {"HSE06": -6, "DD-r²SCAN": -9, "r²SCAN": -8}, "[1 -1 0], [1 0 -1], [0 1 -1]": {"HSE06": 97, "DD-r²SCAN": 96, "r²SCAN": 93}}}}], "levels": [{"transition": "(0/-1)", "above_the_valence_band_eV": {"HSE06": 0.48, "DD-r²SCAN": 0.44, "r²SCAN": 0.32}, "growth_of_its_distance_from_the_valence_band_meV_per_GPa": {"HSE06": -33, "DD-r²SCAN": -29, "r²SCAN": -30}, "growth_of_its_distance_from_the_conduction_band_meV_per_GPa": {"HSE06": 84, "DD-r²SCAN": 77, "r²SCAN": 76}}], "agreement_of_the_methods": "Each of the defect's volumes and slopes has 3 methods. Of the 11 that aren't close to zero, they agree on every sign, and their range is a median 7% of the largest size. They agree on the order of the charges' volumes.", "series_in_HSE06": {"hydrostatic_pressure": {"volume_change_%": [-1.5, 0.0, 1.5], "pressure_GPa": [1.12, 0.0, -1.04], "band_gap_eV": [0.796, 0.74, 0.686], "charge_0": {"change_in_formation_energy_meV": [-74, 0, 69], "mean_distance_from_H_to_its_1_nearest_C_Å": [1.106, 1.106, 1.105], "mean_distance_from_C_to_its_1_nearest_H_Å": [1.106, 1.106, 1.105]}, "charge_-1": {"change_in_formation_energy_meV": [-113, 0, 103], "mean_distance_from_C_to_its_1_nearest_H_Å": [1.103, 1.103, 1.103], "mean_distance_from_H_to_its_1_nearest_C_Å": [1.103, 1.103, 1.103]}, "(0/-1)_above_the_valence_band_eV": [0.445, 0.484, 0.518]}, "biaxial_strain_on_(0 0 1)_unless_another_is_named": {"strain_%": [-2.0, -1.0, 0.0, 1.0, 2.0], "stress_GPa": [-3.05, -1.47, 0.0, 1.36, 2.62], "volume_change_per_unit_strain": 1.3, "band_gap_eV": [0.714, 0.735, 0.74, 0.598, 0.45], "rise_of_the_valence_top_beyond_its_mean_slope_meV": [102, 49, 0, 90, 178], "what_spin–orbit_coupling_would_add_to_that_rise_meV": [1, 1, 0, -35, -53], "charge_0": {"change_in_formation_energy_meV": [-151, -69, 0, 56, 101], "mean_distance_from_H_to_its_1_nearest_C_Å": [1.106, 1.106, 1.106, 1.105, 1.105], "mean_distance_from_C_to_its_1_nearest_H_Å": [1.106, 1.106, 1.106, 1.105, 1.105]}, "charge_-1": {"change_in_formation_energy_meV": [-323, -150, 0, -4, -20], "mean_distance_from_C_to_its_1_nearest_H_Å": [1.102, 1.102, 1.103, 1.103, 1.103], "mean_distance_from_H_to_its_1_nearest_C_Å": [1.102, 1.102, 1.103, 1.103, 1.103]}, "(0/-1)_above_the_valence_band_eV": [0.312, 0.402, 0.484, 0.423, 0.362]}, "uniaxial_stress_along_[1 1 0]_unless_another_is_named": {"strain_%": [-1.0, 0.0, 1.0], "stress_GPa": [-1.42, 0.0, 1.35], "volume_change_per_unit_strain": 0.64, "band_gap_eV": [0.639, 0.74, 0.615], "rise_of_the_valence_top_beyond_its_mean_slope_meV": [68, 0, 43], "what_spin–orbit_coupling_would_add_to_that_rise_meV": [-26, 0, -11], "charge_0": {"direction": ["[1 -1 0]", null, "[1 1 0]"], "change_in_formation_energy_meV": [-85, 0, -27], "mean_distance_from_H_to_its_1_nearest_C_Å": [1.105, 1.106, 1.105], "mean_distance_from_C_to_its_1_nearest_H_Å": [1.105, 1.106, 1.105]}, "charge_-1": {"direction": ["[1 -1 0]", null, "[1 1 0]"], "change_in_formation_energy_meV": [-168, 0, -54], "mean_distance_from_C_to_its_1_nearest_H_Å": [1.102, 1.103, 1.102], "mean_distance_from_H_to_its_1_nearest_C_Å": [1.102, 1.103, 1.102]}, "(0/-1)_above_the_valence_band_eV": [0.401, 0.484, 0.457]}}, "run_times": ["HSE06 relaxation and search for lower states of the perfect supercell, in the DFT code (256 atoms): 115 s on one H200.", "HSE06 relaxation and search for lower states, in the DFT code, 2 runs (257 atoms): 126 to 135 s each on one H200.", "HSE06 relaxations and searches for lower states under strain of the perfect supercell, in the DFT code (256 atoms): 223 s on one H100.", "HSE06 relaxations and searches for lower states under strain of the perfect supercell, in the DFT code, 3 runs (256 atoms): 217 to 415 s each on one H200.", "HSE06 relaxations and searches for lower states under strain, in the DFT code, 2 runs (257 atoms): 944 to 1,017 s each on one H200.", "DD-r²SCAN relaxation and search for lower states of the perfect supercell, in the DFT code (256 atoms): 132 s on one H200.", "DD-r²SCAN relaxation and search for lower states, in the DFT code, 2 runs (257 atoms): 144 to 153 s each on one H200.", "r²SCAN relaxation and search for lower states of the perfect supercell, in the DFT code (256 atoms): 295 s on 32 vCPUs (AMD EPYC).", "r²SCAN relaxation and search for lower states, in the DFT code, 2 runs (257 atoms): 968 to 1,069 s each on 32 vCPUs (AMD EPYC, Intel Xeon)."]}